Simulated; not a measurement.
{"formula": "Sr5Ir3O12", "space_group": "P-62m", "property": "magnetic ordering temperature, exchange couplings and magnons", "method": {"name": "r²SCAN linear response, with a classical Monte Carlo", "program": "The DFT code and UppASD 6.0.2"}, "notes": ["These values belong to the calculated collinear order, which may well not be the real one, and another order would have others.", "The spins are turned slightly, with all the electrons free to relax, and the energy is mapped on E = −Σ J e·e over pairs of unit vectors, so a positive J favours parallel spins.", "The model leaves out anisotropy, which can hold a collinear order against a small gain.", "The Curie–Weiss temperature is much rougher than an ordering temperature, and can have the wrong sign where couplings compete.", "A coupling's neighbours are the number of such pairs that an atom of its first site has, on average.", "An element's sites are numbered as they come in the structure.", "The values leave out spin–orbit coupling.", "The remaining notes are on the crystal's structure and ground state.", "Without a U, r²SCAN can turn an insulating oxide or halide with moments into a metal.", "The magnetic orders were compared without spin–orbit coupling, which is strong on Ir, and can change which is lowest.", "r²SCAN can give a metal moments that are too large, or that the real one lacks, and can choose the wrong order."], "caution": "Some of these results are doubtful; see the notes after them.", "structure": {"cell": {"a": 9.874, "c": 3.279}, "sites": [["Sr", "2c", "1/3", "2/3", 0], ["Sr", "3f", 0.2805, 0, 0], ["Ir", "3g", 0.6647, 0, 0.5], ["O", "3f", 0.5409, 0, 0], ["O", "3f", 0.7905, 0, 0], ["O", "6k", 0.214, 0.4416, 0.5]], "relaxed_in": "r²SCAN", "starting_structure": "a guess, made by putting other elements into another crystal's structure, and relaxing or resizing it with learned potentials"}, "values": {"curie_temperature_K": null, "mean_field_temperature_K": null, "curie_weiss_temperature_K": -97, "model_keeps_the_order": false, "magnon_bandwidth_meV": null, "mean_spins_with_what_they_induce_μB": {"Ir": 1.64}, "chief_couplings": [{"pair": "Ir–Ir", "distance_Å": 3.28, "neighbours": 2, "spins": "parallel", "J_meV": -4.85}, {"pair": "Ir–Ir", "distance_Å": 5.68, "neighbours": 1.33, "spins": "parallel", "J_meV": -0.66}, {"pair": "Ir–Ir", "distance_Å": 5.68, "neighbours": 2.67, "spins": "opposed", "J_meV": -0.48}, {"pair": "Ir–Ir", "distance_Å": 5.73, "neighbours": 0.667, "spins": "parallel", "J_meV": -1.27}, {"pair": "Ir–Ir", "distance_Å": 5.73, "neighbours": 1.33, "spins": "opposed", "J_meV": -0.9}, {"pair": "Ir–Ir", "distance_Å": 6.56, "neighbours": 2, "spins": "parallel", "J_meV": -1.93}, {"pair": "Ir–Ir", "distance_Å": 6.56, "neighbours": 8, "spins": "67% opposed", "J_meV": -0.53}, {"pair": "Ir–Ir", "distance_Å": 6.61, "neighbours": 4, "spins": "67% opposed", "J_meV": -0.6}, {"pair": "Ir–Ir", "distance_Å": 8.68, "neighbours": 2.67, "spins": "opposed", "J_meV": -0.21}, {"pair": "Ir–Ir", "distance_Å": 8.68, "neighbours": 2.67, "spins": "opposed", "J_meV": -0.15}, {"pair": "Ir–Ir", "distance_Å": 8.68, "neighbours": 2.67, "spins": "parallel", "J_meV": 0.07}, {"pair": "Ir–Ir", "distance_Å": 8.71, "neighbours": 2.67, "spins": "opposed", "J_meV": -0.31}, {"pair": "Ir–Ir", "distance_Å": 8.71, "neighbours": 1.33, "spins": "parallel", "J_meV": 0.09}]}, "ground_state": {"method": "r²SCAN", "program": "dft", "energy_above_hull_meV_per_atom": 0, "magnetic_order": "ferrimagnetic", "kind_of_order_is_decided_in_this_method": false}, "notes_on_the_results": {"notes": ["An oxide or a halide without a gap is often a false metal, whose couplings can be far from the real crystal's.", "In this calculation it is a metal. The moments on O1 (0.12 μB) and O3 (0.21 μB) count as induced, and not as spins. Induced moments are by Hirshfeld's partitioning.", "All of one atom's couplings add up to: Ir −9.46 meV. In such a sum each counts as positive where it favours this order. The model fades them out between 12 and 24 Å, and each sum is of the faded ones, though the chief couplings are given whole. In the model, parallel spins lie 7.9 meV per spin above this order, with the structure held.", "Cooled in UppASD, the model ends in a spiral or canted state, 8.3 meV per spin below this order. In that state the Ir–Ir pairs at 3.28 Å that are parallel in this order have a mean cosine of −0.71, and the Ir–Ir pairs at 6.56 Å that are parallel in this order have a mean cosine of −0.32.", "In a classical Monte Carlo (UppASD) the cooled state orders at 2.8 K, against 28 K in mean field. Since that state isn't the collinear order that was calculated, neither of its temperatures is given as a value. Couplings from small turns may not hold so far from the calculated order, so they suggest only that turning some spins would lower it. In two directions or three the order has next to no stiffness against a slow twist, since its couplings are weak there, or cancel. The Monte Carlo's figure then rests on what little holds the order together, and on the shape of the sample that was simulated, so it isn't given as a value. Whether and where the real crystal orders would also depend on quantum fluctuations and on the anisotropy, which is left out. In a ferrimagnet the Curie–Weiss temperature describes only the susceptibility far above the transition, and says little about the transition itself.", "The response is on a k-mesh of 375 points, with a smearing of 0.1 eV.", "A metal's distant couplings converge slowly. In our test on 142 metals of up to 16 atoms, by the force theorem, a k-mesh 1.5 times as fine, with the couplings faded out by 36 Å, changed the mean-field temperature by a median 1%. It changed those stiffnesses and magnon speeds that we would give as values by a median 3%, and one in ten by over 14%, and it reversed the order's stability against small turns in 9 of the metals.", "The remaining notes are on the crystal's structure and ground state.", "The gap with spin–orbit coupling isn't given, since it didn't pass our checks.", "The magnetic order is undecided, since the lowest states are too close to rank with confidence."]}, "run_times": {"this_property": ["r²SCAN single point (20 atoms, 72 k-points, spin-polarised, light settings): 25 s on 4 vCPUs (AMD EPYC).", "r²SCAN single point with exchange couplings (20 atoms, 375 k-points, spin-polarised): 22 min on 16 vCPUs (Intel Xeon).", "UppASD, classical Heisenberg Monte Carlo temperature scan with the model's ground state (3 spins and 939 couplings per cell, supercells of some thousands of spins): 8.6 min on 2 vCPUs (AMD EPYC).", "Together these used 6.1 vCPU-hours."]}}